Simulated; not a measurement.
{"material": "F-43m ZnTe(110) on F-43m TiPtGe(110)", "family": "junctions of semiconductors and insulators", "design": {"substrate": "TiPtGe", "film": "ZnTe", "fit": 1}, "method": "One abrupt interface between two stoichiometric slabs in vacuum, at 0 K, with the film strained to the substrate. Indices are on the axes of each space group's standard setting. Each crystal was relaxed beforehand in r²SCAN+rVV10 in VASP. The learned potential PET-MAD ranked its faces and endings, and with D3 chose the arrangement, and but for magnetic metals and some other magnets set the film's thinning and inner displacements and each slab's far face, which DFT holds as they are. r²SCAN+rVV10 in our DFT code (PAW, 480 eV, dipole correction) relaxed up to 6 Å on each side of the interface, and the same atoms of each slab alone, for up to three pairs of endings. The values are those of the pair with the highest work of separation less the cost of its two cuts, which is the potential's less what the bare slabs gain in DFT. Band edges are those of the unstrained bulk crystals in HSE06, plus any spin–orbit shift from r²SCAN in VASP, lined up by the atoms' potentials in each slab's middle, and followed to the interface along any field there.", "check_against_measurements": {"summary": "The valence offsets were compared with published measurements on 103 pairs, whatever face was measured, and the conduction offsets on 40, many of them derived from measured gaps. They were 0.91 and 0.93 eV off (root mean square). Half of the valence offsets were within 0.38 eV, but 19 missed by over 1 eV, and the worst by 3.9 eV. Sorted afterwards, those with a face that is said to be made neutral by a partly filled plane, or with a warning of a field, did no better than predicting no change, and those with a gap of over 6 eV were about 1.2 eV off. The work and the dipole are unchecked. About a fifth of the library was added after this comparison: most of its magnets, ordered alloys and semimetals, every crystal of over 24 atoms, and those with Pr, Nd or a noble gas.", "properties": {"valence offset": {"bar": "missed, with a mean error in a change of 0.92 eV, against a bar of 0.35 and 1.76 for predicting no change", "least_change_taken_as_resolved": "0.95 eV"}, "conduction offset": {"bar": "missed, with a mean error in a change of 0.70 eV, against a bar of 0.35 and 1.42 for predicting no change", "least_change_taken_as_resolved": "0.95 eV"}}}, "known_limit": "Our DFT code often warns that a k-mesh, which is shifted off Γ, lacks the crystal's symmetry. For 107 bulk crystals with that warning, the HSE06 gaps were within 0.1 eV of VASP's. Its effect on the slabs is untested.", "warnings": ["Nothing tests how far the two crystals would react in time, or whether this interface could be grown. Other faces, endings or oxygen contents can give very different values."], "caution": "Some of these results are doubtful; see the notes after them.", "substrate": {"formula": "TiPtGe", "space_group": "F-43m", "lattice_lengths_A": [5.937, 5.937, 5.937], "face": "(110)", "cells_in_the_ending": 1, "outer_planes_before_relaxing": "TiPtGe, TiPtGe at 2.1 Å", "on_the_relaxed_bare_face": "each element's outermost atom lies at a depth of 0.0 Å for Ge, 0.1 Å for Ti and 0.2 Å for Pt", "hse06_gap_eV": 1.5, "r2scan_rvv10_gap_without_spin_orbit_coupling_eV": 1.1, "spin_orbit_coupling_included": true, "bare_ionisation_energy_eV": 4.76, "bare_electron_affinity_eV": 3.26}, "film": {"formula": "ZnTe", "space_group": "F-43m", "lattice_lengths_A": [6.085, 6.085, 6.085], "face": "(110)", "cells_in_the_ending": 1, "outer_planes_before_relaxing": "ZnTe, ZnTe at 2.2 Å", "on_the_relaxed_bare_face": "each element's outermost atom lies at a depth of 0.0 Å for Te and 0.8 Å for Zn", "note": "The lattice lengths are the unstrained crystal's, and the bare levels the strained film's.", "hse06_gap_eV": 2.03, "r2scan_rvv10_gap_without_spin_orbit_coupling_eV": 1.83, "spin_orbit_coupling_included": true, "bare_ionisation_energy_eV": 5.35, "bare_electron_affinity_eV": 3.32}, "fit": "1 cell of ZnTe(110) on 1 of TiPtGe(110), with [1-10] along [1-10], in 24.9 Å² and 51 atoms; the film is strained by −2.4% and −2.4% in the plane and +1.9% along its normal", "values": {"valence_offset_eV": -0.87, "conduction_offset_eV": -0.34, "work_of_separation_J_per_m2": 2.03, "shortest_distance_across_A": 2.43, "interface_dipole_eV": -0.28, "alignment": "staggered (type II), with the lower conduction edge in ZnTe and the higher valence edge in TiPtGe"}, "standard_errors": {}, "definitions": {"valence_offset_eV": "The film's valence edge less the substrate's.", "conduction_offset_eV": "The film's conduction edge less the substrate's.", "work_of_separation_J_per_m2": "The energy to part the interface into two relaxed slabs, with the film still strained.", "shortest_distance_across_A": "The shortest distance between an atom of the substrate and one of the film.", "interface_dipole_eV": "How far joining raises the film's levels against the substrate's, from where a common vacuum level puts them."}, "search": ["the learned potential PET-MAD, with D3's dispersion, relaxed 32 placings, and has a work of separation of 2.06 J/m² for this one", "TiPtGe ends, before relaxing and in one cell of its face, in TiPtGe, TiPtGe at 2.1 Å", "ZnTe ends, before relaxing and in one cell of its face, in ZnTe, ZnTe at 2.2 Å"], "other_endings": [], "bonding": "shortest distance across 2.43 Å (Zn–Ge, the film's atom first); contacts within 1.17 times their covalent radii and 0.7 Å of both atoms' shortest: Zn–Ge 4.0 per nm² at 2.43 Å, Zn–Ti 4.0 per nm² at 2.71 Å, Te–Pt 4.0 per nm² at 2.73 Å, Te–Ti 8.0 per nm² at 3.00 Å", "structure": {"cell_A": [[4.198, 0.0, 0.0], [0.0, 5.937, 0.0], [0.0, 0.0, 56.0]], "symbols": "Ti Pt Ge Ti Pt Ge Ti Pt Ge Ti Pt Ge Ti Pt Ge Ti Pt Ge Ti Pt Ge Ti Pt Ge Ti Pt Ge Ti Pt Ge Ti Pt Ge Zn Te Zn Te Zn Te Zn Te Zn Te Zn Te Zn Te Zn Te Zn Te", "substrate_atoms": 33, "positions_from_the_learned_potential_A": [[0.0, 5.91, 7.64], [2.1, 4.44, 7.71], [0.0, 2.99, 7.54], [2.1, 2.96, 9.67], [4.2, 1.47, 9.7], [2.1, 0.02, 9.71], [0.0, 0.0, 11.79], [2.1, 4.46, 11.77], [0.0, 2.97, 11.79], [2.1, 2.97, 13.87], [0.0, 1.48, 13.87], [2.1, 0.0, 13.87], [0.0, 0.0, 15.97], [2.1, 4.45, 15.97], [0.0, 2.97, 15.97], [2.1, 2.97, 18.07], [0.0, 1.48, 18.07], [2.1, 0.0, 18.07], [0.0, 0.0, 20.17], [2.1, 4.45, 20.17], [0.0, 2.97, 20.17], [2.1, 2.97, 22.27], [0.0, 1.48, 22.27], [2.1, 0.0, 22.27], [4.2, 0.0, 24.36], [2.1, 4.45, 24.35], [4.2, 2.97, 24.35], [2.1, 2.98, 26.47], [4.19, 1.48, 26.45], [2.1, 0.03, 26.41], [4.19, 0.04, 28.58], [2.09, 4.47, 28.44], [4.19, 3.01, 28.49], [4.18, 1.09, 47.69], [2.08, 5.79, 48.46], [2.09, 4.56, 46.14], [4.19, 3.01, 45.99], [4.19, 1.55, 43.82], [2.09, 0.01, 43.87], [2.09, 4.53, 41.66], [4.19, 3.0, 41.66], [4.19, 1.56, 39.47], [2.09, 0.03, 39.47], [2.09, 4.53, 37.28], [4.19, 3.0, 37.28], [4.19, 1.55, 35.12], [2.09, 0.03, 35.08], [2.09, 4.53, 32.92], [4.19, 3.0, 32.91], [4.19, 1.83, 30.62], [2.09, 0.04, 30.72]], "relaxed_positions_A": [[0.0, 5.91, 7.64], [2.1, 4.44, 7.71], [0.0, 2.99, 7.54], [2.1, 2.96, 9.67], [4.2, 1.47, 9.7], [2.1, 0.02, 9.71], [0.0, 0.0, 11.79], [2.1, 4.46, 11.77], [0.0, 2.97, 11.79], [2.1, 2.97, 13.87], [0.0, 1.48, 13.87], [2.1, 0.0, 13.87], [0.0, 0.0, 15.97], [2.1, 4.45, 15.97], [0.0, 2.97, 15.97], [2.1, 2.97, 18.07], [0.0, 1.48, 18.07], [2.1, 0.0, 18.07], [0.0, 0.0, 20.17], [2.1, 4.45, 20.17], [0.0, 2.97, 20.17], [2.1, 2.97, 22.27], [0.0, 1.48, 22.27], [2.1, 0.0, 22.27], [4.2, -0.0, 24.36], [2.1, 4.45, 24.36], [4.2, 2.97, 24.36], [2.1, 2.98, 26.48], [4.2, 1.47, 26.46], [2.1, 0.03, 26.42], [4.2, 0.08, 28.6], [2.1, 4.5, 28.44], [4.2, 3.02, 28.5], [4.18, 1.1, 47.73], [2.08, 5.8, 48.49], [2.09, 4.57, 46.18], [4.19, 3.02, 46.03], [4.19, 1.56, 43.86], [2.09, 0.02, 43.91], [2.1, 4.54, 41.7], [4.19, 3.01, 41.7], [4.19, 1.57, 39.51], [2.09, 0.04, 39.51], [2.1, 4.54, 37.32], [4.19, 3.01, 37.32], [4.19, 1.57, 35.13], [2.09, 0.04, 35.13], [2.1, 4.55, 32.94], [4.19, 3.02, 32.94], [4.2, 1.86, 30.64], [2.1, 0.04, 30.74]], "largest_force_eV_per_A": 0.013}, "notes_on_the_results": {"warnings": ["Alone, the slab of TiPtGe has states deep in its gap, as a face that isn't fully reconstructed does. Its bare levels, the dipole and the work may therefore be far from a real surface's, and so may the line-up where the crystals hardly bond."]}, "run_times": ["structure search with the learned potential PET-MAD and D3 (51 atoms): 114 s on 16 vCPUs (Intel Xeon).", "r²SCAN+rVV10 potentials and edges of a bulk crystal in our DFT code, 2 runs (2 to 3 atoms): 4 to 5 s each on 16 vCPUs (AMD EPYC).", "HSE06 band edges of a bulk crystal in our DFT code, 2 runs (2 to 3 atoms): 8 to 26 s each on 16 vCPUs (AMD EPYC, Intel Xeon).", "r²SCAN+rVV10 relaxation of a slab in our DFT code, 3 runs (18 to 51 atoms): 31 to 288 s each on 16 vCPUs (Intel Xeon).", "r²SCAN+rVV10 single point of a slab in our DFT code, 3 runs (18 to 51 atoms): 23 to 103 s each on 16 vCPUs (Intel Xeon)."]}